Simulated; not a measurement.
{"property": "binding of a point defect to a dislocation", "host": "Ta", "host_structure": "bcc", "dislocation": "1/2⟨111⟩ 71° mixed dislocation", "burgers_vector": "1/2⟨111⟩, 2.84 Å long", "line": "⟨111⟩", "glide_plane": "{110}", "defect": "Sb in place of Ta", "series": ["Substitutes for Ta, and its vacancy, at the 1/2⟨111⟩ 71° mixed dislocation in Ta, by defect", "Sb in place of Ta at the dislocations of Ta, by dislocation", "Substitutional Sb at the 1/2⟨111⟩ 71° mixed dislocation in bcc elements, by host"], "definition": "The defect's energy in the perfect crystal less that at its best place found at the core, each over the same cell without it, so that a positive value means attraction. The defect is defined by the atoms added and removed, and may take any shape.", "cell": "A periodic cell of 414 atoms, 8.5 Å long along the line, has two straight dislocations of opposite sign. Each lies 19 Å from the nearest other, and the cell was strained to cancel its mean normal stresses across the line, which leaves shear stresses of up to 0.2 GPa. One dislocation takes the defect.", "method": "Plane-wave PAW DFT in our DFT code, at 0 K, with no vibrations or spin–orbit coupling. Every run has a cutoff of 330 eV (the middle of its fade, and below the program's default for many elements), with our DFT code's larger frozen core for Ta, and Gaussian smearing of 0.25 eV. PBEsol relaxed the structures, at its own lattice. The values in r²SCAN and RPBE are single points on those, scaled to each one's own volume. Each supercell's energy follows our DFT code's search for lower electronic states, magnetic ones included. The reference is a perfect supercell of 216 atoms with the same length along the line. Forces are under 0.02 eV/Å, with the atoms over 11 Å across the line from the defect held, on a 1×1×2 k-mesh that is shifted by a quarter step. Half-shifted meshes of 2×2×7 and 3×3×7 in the two cells, run from the same moments with no new search, change PBEsol's binding by -0.02 eV, which is added to each method's value. They also decide between places within 0.08 eV.", "search": "At the core the learned potential PET-MAD made 33 relaxations, from unlike sites and from random leaps. DFT relaxed 5 structures: the lowest of those and some sites picked for their strain or bonding. The perfect crystal was searched likewise, with 1 in DFT.", "known_errors": "This kind of calculation narrowly missed its check against measurements. r²SCAN gave 9 of 13 bindings within a factor of 1.5 (median error 18%), while H in Al, N in Fe, O in Ta and Ag in Al were 36 to 70% too weak. Differences between like cases had 13 of 16 signs right, but a median error of 53%, where 50% was allowed. That covers only the hosts Al, Fe, Ni, Cu, Ag, Ta and W. In a test with embedded-atom potentials, this cell bound a vacancy 14% more strongly in W and 15% more strongly in Fe than a cell over twice as wide. In 5 DFT repeats, a line at least half as long again changed the binding by 0.015 eV (3%) on average. In 11 random cases, a search twice as wide and from another seed changed none by over 0.03 eV (3%). On nine bindings in Al, Cu, Mo and W, eight of them in smaller cells, r²SCAN in VASP differed by 0.012 eV (2%) on average, and by at most 0.035 eV (9%). On 27 in Al, Nb and Ta it differed by 0.029 eV (4%) on average, and most for Fe, whose moments differed too: by 0.12 eV (14%) in Ta, and by 0.23 eV in Nb, where our DFT code found no binding. In 58 tests of r²SCAN, PBEsol and RPBE on small cells, these settings gave forces within 0.5% of those at 600 eV with the default cores.", "doubts": ["Some of these results are doubtful; see the notes after them."], "binding_energy_eV": {"PBEsol": 0.25, "r²SCAN": 0.28, "RPBE": 0.3}, "agreement": "All find attraction. They span 0.05 eV, or 18% of their mean size.", "by_place": {"about": "PBEsol's binding at each unlike place that it relaxed, on the relaxations' mesh, plus the finer meshes' change of the best place's binding. So the other rows can be 0.1 eV off.", "columns": ["x from the core's middle (Å)", "y", "the clean site's volume (% over the crystal's)", "nearest atoms", "binding (eV)"], "rows": [[-1.2, -0.7, -4.4, "12 Ta at 2.67–3.32 Å", 0.25], [1.2, -0.6, -4.3, "12 Ta at 2.68–3.33 Å", 0.25], [-1.5, 2.0, 9.8, "12 Ta at 2.84–3.45 Å", 0.2], [-4.4, 2.0, 4.0, "12 Ta at 2.85–3.35 Å", 0.07], [-2.6, -12.3, -0.2, "14 Ta at 2.87–3.30 Å", 0.0, "between the dislocations"]]}, "structures_in_PBEsol": {"about": "Of the main states. Atoms are given in Å from the guest, with z along the line, and at the core y normal to {110}. The crystal's nearest neighbours are 2.84 Å apart. A Löwdin charge depends on its basis, and suits only a comparison of the two places.", "clean_core": {"atoms_unlike_the_crystal's_by_common_neighbour_analysis_in_2.84_ang_of_line": {"other": 4}}, "at_the_core": {"ang_from_the_core's_middle": 1.4, "side": "the extra half-plane's (compressed)", "clean_site's_Voronoi_volume_percent_over_the_crystal's": -4.4, "nearest_atoms": "12 Ta at 2.67–3.32 Å", "ang_off_its_site": 0.08, "host_atoms_that_moved_over_0.3_bonds": 0, "Lowdin_charge_e": 0.12, "moment_added_to_the_cell_muB": 0.0, "atoms": ["Sb 0.00 0.00 0.00", "Ta -2.50 0.25 -0.92", "Ta 2.45 0.11 1.11", "Ta 0.02 0.06 -2.84", "Ta 0.08 0.07 2.84", "Ta 1.26 -2.39 -0.90", "Ta -1.34 -2.30 1.07", "Ta -0.24 2.54 1.38", "Ta 2.39 0.09 -1.73", "Ta -0.26 2.53 -1.49", "Ta -2.39 0.24 1.95", "Ta -1.32 -2.26 -1.80", "Ta 1.26 -2.35 1.97", "Ta 2.88 2.58 -0.24", "Ta -3.20 2.67 0.31"]}, "in_the_perfect_crystal": {"nearest_atoms": "14 Ta at 2.88–3.29 Å", "ang_off_its_site": 0.0, "host_atoms_that_moved_over_0.3_bonds": 0, "Lowdin_charge_e": 0.06, "moment_added_to_the_cell_muB": 0.0, "atoms": ["Sb 0.00 0.00 0.00", "Ta 0.00 0.00 -2.88", "Ta 0.00 0.00 2.88", "Ta -1.38 2.37 0.97", "Ta 1.38 -2.37 -0.97", "Ta -2.75 0.00 -0.97", "Ta 2.75 -0.01 0.97", "Ta 1.38 2.38 -0.98", "Ta -1.38 -2.38 0.98", "Ta 1.34 2.33 1.89", "Ta -1.34 -2.33 -1.89", "Ta -1.34 2.33 -1.90", "Ta 1.34 -2.33 1.90", "Ta -2.69 0.00 1.90", "Ta 2.69 0.00 -1.90"]}}, "notes_on_the_results": {"doubts": ["The other methods borrow the main one's correction for the k-mesh. For this guest their difference from it changes between perfect supercells, so their bindings may be a tenth or more off."]}, "run_times": ["PBEsol relaxation of the host alone in the dipole's cell, with a search for lower electronic states, in our DFT code (414 atoms): 94 s on one H200.", "a search of a defect's sites and shapes, with the learned potential PET-MAD, 2 runs (216 to 414 atoms): 92 to 116 s each on 16 vCPUs (AMD EPYC, Intel Xeon).", "PBEsol relaxation of the defect in the dipole's cell, with a search for lower electronic states, in our DFT code, 4 runs (414 atoms): 79 to 85 s each on one H100.", "PBEsol relaxation of the defect in the dipole's cell, with a search for lower electronic states, in our DFT code (414 atoms): 1,674 s on 60 vCPUs (AMD EPYC).", "PBEsol single point of the host alone in the dipole's cell, on a finer mesh, in our DFT code (414 atoms): 33 s on one H200.", "PBEsol single point of the defect in the dipole's cell, on a finer mesh, in our DFT code, 3 runs (414 atoms): 28 to 31 s each on one H100.", "r²SCAN single point of the defect in the dipole's cell, with a search for lower electronic states, in our DFT code (414 atoms): 124 s on one H100.", "r²SCAN single point of the host alone in the dipole's cell, with a search for lower electronic states, in our DFT code (414 atoms): 128 s on one H100.", "RPBE single point of the defect in the dipole's cell, with a search for lower electronic states, in our DFT code (414 atoms): 65 s on one H100.", "RPBE single point of the host alone in the dipole's cell, with a search for lower electronic states, in our DFT code (414 atoms): 69 s on one H200.", "PBEsol relaxation of the host alone in the perfect supercell, with a search for lower electronic states, in our DFT code (216 atoms): 680 s on 16 vCPUs (AMD EPYC).", "PBEsol relaxation of the defect in the perfect supercell, with a search for lower electronic states, in our DFT code (216 atoms): 27 s on one H100.", "PBEsol single point of the host alone in the perfect supercell, on a finer mesh, in our DFT code (216 atoms): 20 s on one H200.", "PBEsol single point of the defect in the perfect supercell, on a finer mesh, in our DFT code (216 atoms): 19 s on one H100.", "r²SCAN single point of the defect in the perfect supercell, with a search for lower electronic states, in our DFT code (216 atoms): 40 s on one H100.", "r²SCAN single point of the host alone in the perfect supercell, with a search for lower electronic states, in our DFT code (216 atoms): 1,587 s on 16 vCPUs (AMD EPYC).", "RPBE single point of the defect in the perfect supercell, with a search for lower electronic states, in our DFT code (216 atoms): 25 s on one H100.", "RPBE single point of the host alone in the perfect supercell, with a search for lower electronic states, in our DFT code (216 atoms): 688 s on 16 vCPUs (AMD EPYC)."]}